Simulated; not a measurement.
{"formula": "CsIn(CO3)2", "space_group": "R-3", "property": "Bader charges", "method": {"name": "r²SCAN, with Bader's analysis of the density", "program": "our DFT code", "known_error": "In our tests on over 100 crystals, our DFT code's and VASP's mean charges of an element differed by 0.01 e in the median, and by about 0.3 e at most, in perchlorates, where our DFT code's match a calculation with all the electrons."}, "notes": ["A Bader charge is not an oxidation state: in a salt it's usually smaller, and in an alloy it also counts how the atoms share the space.", "Our own script averages the atoms' charges, and gives any maximum of the density on a bond between two like atoms of a non-metal or metalloid to those atoms.", "The remaining notes are on the crystal's structure and ground state.", "The gap in r²SCAN is typically 20 to 30% too narrow, by our tests."], "values": {"mean_charges_e": {"Cs": 0.91, "In": 2.11, "C": 2.37, "O": -1.3}, "mean_basin_volumes_Å3": {"Cs": 36.5, "In": 11.5, "C": 3.3, "O": 15.4}}, "structure": {"cell": {"a": 4.999, "c": 21.054}, "sites": [["Cs", "3a", 0, 0, 0], ["In", "3b", 0, 0, 0.5], ["C", "6c", 0, 0, 0.2234], ["O", "18f", 0.0391, 0.2744, 0.2253]], "relaxed_in": "r²SCAN", "starting_structure": "a guess, made by putting other elements into another crystal's structure, and relaxing or resizing it with learned potentials"}, "ground_state": {"method": "r²SCAN", "program": "our DFT code", "energy_above_hull_meV_per_atom": 0, "magnetic_order": "none"}, "notes_on_the_results": {"notes": ["The basins leave out 3% of the cell, where the density is under 0.001 electrons per bohr³."]}, "run_times": {"this_property": ["Our DFT code, r²SCAN single point with Bader charges (10 atoms, 256 k-points): 20 s on 4 vCPUs (Intel Xeon)."]}}